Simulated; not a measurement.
{"series": "Adsorption of the C2 hydrocarbons on a free monolayer of MoS₂", "what_changes": "the order of the C–C bond", "about": "These values are gathered from the members' own records, and the series may have further members that aren't given here. A pair of members is compared in the methods that have both. The methods disagree on it if two put it in opposite orders, each by more than any stated margin, and it's otherwise too close to tell if one is within that margin. Signs are counted likewise. A percentage is null where the mean size is within the margin. Agreement between methods doesn't show that they're right.", "quantities": [{"quantity": "adsorption energy, in eV", "methods_and_checks": ["Plane-wave PAW DFT, with one adsorbate in a periodic slab's cell. A learned potential proposed the poses, r²SCAN+rVV10 relaxed the best, and the other functionals took its lowest structure, which they relaxed again on metals and left as it was elsewhere, so another form may be lower in them. Each value is for the lowest structure found in which the adsorbate stays whole, counted from the clean slab and the free adsorbate, and is negative for binding. A member that reacted in every start, or in effect in its lowest structure, is missing. Reactions weren't searched for and no barrier was calculated, so a member with no remark on a lower product may be only metastable too. Members can also differ in their cell, as each one's coverage shows, and unlike surfaces in their slab's thickness and in how fully they're ended."], "members": [{"member": "C2H6", "note": "0.7 per nm²; no bond to the surface; its class is unchecked against measurements", "r²SCAN+rVV10": -0.19, "rev-vdW-DF2": -0.19, "RPBE-D3": -0.24, "HSE06-D3": -0.28, "ωB97M-V": -0.24}, {"member": "C2H4", "note": "0.7 per nm²; no bond to the surface; its class is unchecked against measurements", "r²SCAN+rVV10": -0.19, "rev-vdW-DF2": -0.19, "RPBE-D3": -0.22, "HSE06-D3": -0.28, "ωB97M-V": -0.23}, {"member": "C2H2", "note": "0.7 per nm²; no bond to the surface; its class is unchecked against measurements", "r²SCAN+rVV10": -0.16, "rev-vdW-DF2": -0.15, "RPBE-D3": -0.18, "HSE06-D3": -0.23, "ωB97M-V": -0.18}], "agreement": {"margin": 0.05, "all methods": {"on_each_member's_sign": {"agree": 3, "disagree": 0}, "on_each_pair's_order": {"agree": 0, "disagree": 0, "too_close_to_tell": 3}}, "rev-vdW-DF2 against r²SCAN+rVV10": {"on_each_member's_sign": {"agree": 3, "disagree": 0}, "on_each_pair's_order": {"agree": 0, "disagree": 0, "too_close_to_tell": 3}, "mean_difference": 0.00333, "mean_absolute_difference_as_percent_of_the_mean_size": 1.9, "mean_absolute_difference_in_changes_between_members_as_percent_of_their_mean_size": null}, "RPBE-D3 against r²SCAN+rVV10": {"on_each_member's_sign": {"agree": 3, "disagree": 0}, "on_each_pair's_order": {"agree": 0, "disagree": 0, "too_close_to_tell": 3}, "mean_difference": -0.0333, "mean_absolute_difference_as_percent_of_the_mean_size": 18.5, "mean_absolute_difference_in_changes_between_members_as_percent_of_their_mean_size": null}, "HSE06-D3 against r²SCAN+rVV10": {"on_each_member's_sign": {"agree": 3, "disagree": 0}, "on_each_pair's_order": {"agree": 0, "disagree": 0, "too_close_to_tell": 3}, "mean_difference": -0.0833, "mean_absolute_difference_as_percent_of_the_mean_size": 46.3, "mean_absolute_difference_in_changes_between_members_as_percent_of_their_mean_size": null}, "ωB97M-V against r²SCAN+rVV10": {"on_each_member's_sign": {"agree": 3, "disagree": 0}, "on_each_pair's_order": {"agree": 0, "disagree": 0, "too_close_to_tell": 3}, "mean_difference": -0.0367, "mean_absolute_difference_as_percent_of_the_mean_size": 20.4, "mean_absolute_difference_in_changes_between_members_as_percent_of_their_mean_size": null}}}]}